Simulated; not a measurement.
{"material": "P6₃/mcm Mn₅Ge₃(0001) on P4₂/nmc ZrO₂(101)", "family": "metals on semiconductors and insulators", "design": {"substrate": "ZrO2 P4_2/nmc", "film": "Mn5Ge3", "fit": 1}, "method": "One abrupt interface between two stoichiometric slabs in vacuum, at 0 K, with the film strained to the substrate. Indices are on the axes of each space group's standard setting. Each crystal was relaxed beforehand in r²SCAN+rVV10 in VASP. The learned potential PET-MAD ranked its faces and endings, and with D3 chose the arrangement, and but for magnetic metals and some other magnets set the film's thinning and inner displacements and each slab's far face, which DFT holds as they are. r²SCAN+rVV10 in our DFT code (PAW, 480 eV, dipole correction) relaxed up to 6 Å on each side of the interface, and the same atoms of each slab alone, for up to three pairs of endings. The values are those of the pair with the highest work of separation less the cost of its two cuts, which is the potential's less what the bare slabs gain in DFT. Band edges are those of the unstrained bulk crystals in HSE06, plus any spin–orbit shift from r²SCAN in VASP, lined up by the atoms' potentials in each slab's middle, and followed to the interface along any field there.", "check_against_measurements": {"summary": "The barriers were compared with published measurements on 249 pairs, whatever face was measured and with a pair's two barriers related by its measured gap, and were 0.45 eV off for electrons and 0.53 for holes (root mean square), with the largest misses on wide gaps. Their differences between two substrates under one metal beat predicting none, though for electrons only narrowly without the gaps of over 5 eV, but those between two metals on one substrate didn't: they were 0.44 eV off against 0.38, though 70% of those measured at 0.2 eV or more had the right sign. The works were compared with those of 62 pairs, mostly from liquid drops on ceramics or glass and then raised by 28% (the median by which the solid metals' calculated surface energies exceed their liquids' measured surface tensions), and were 0.76 J/m² too high on average, most of all on nitrides, SiC and diamond, and their differences were worse than predicting none (1.04 against 0.54 J/m²). The dipole is unchecked. Where two metals' barriers were calculated to differ by 0.65 eV or more, the measured difference was typically a third of that, so a ranking of metals is the calculation's, and may not hold in real contacts. The 25 electron barriers that were calculated at 0.6 eV or less, with 1.5 eV or more for holes, were 0.5 eV too low on average. About a fifth of the library was added after this comparison: most of its magnets, ordered alloys and semimetals, every crystal of over 24 atoms, and those with Pr, Nd or a noble gas. Eleven electron barriers with those metals, seven of them Cr's, were then 0.77 eV off, or 0.43 without Cr on BN, which was 2.2 eV too low. Three more were stopped unfinished.", "properties": {"electron barrier": {"bar": "missed, with an error in a change of substrate of 0.63 eV, against a bar of 0.40 and 1.31 for predicting no change", "least_change_taken_as_resolved": "0.65 eV"}, "hole barrier": {"bar": "missed, with an error in a change of substrate of 0.80 eV, against a bar of 0.40 and 1.71 for predicting no change", "least_change_taken_as_resolved": "0.8 eV"}}, "failed": {"a barrier's change between two metals on one substrate": "an error of 0.44 eV, against a bar of 0.40 and 0.38 for predicting no change", "work of separation": "an error in a change of 1.04 J/m², against a bar of 0.45 and 0.54 for predicting no change"}}, "known_limit": "Against measurements of liquid metals on crystals with a gap, this method's works of separation did worse than predicting no change. They are those of ideal, clean faces, and can be many times the measured ones, above all on diamond, SiC and nitrides.", "warnings": ["r²SCAN often makes a magnetic metal's moments too large, as it may Mn₅Ge₃'s.", "Nothing tests how far the two crystals would react in time, or whether this interface could be grown. Other faces, endings or oxygen contents can give very different values."], "substrate": {"formula": "ZrO2", "space_group": "P4_2/nmc", "lattice_lengths_A": [3.596, 3.596, 5.201], "face": "(101)", "cells_in_the_ending": 1, "outer_planes_before_relaxing": "O₂, Zr₂ at 0.9 Å, O₂ at 1.6 Å, O₂ at 3.1 Å", "on_the_relaxed_bare_face": "each element's outermost atom lies at a depth of 0.0 Å for O and 0.8 Å for Zr", "hse06_gap_eV": 5.69, "r2scan_rvv10_gap_without_spin_orbit_coupling_eV": 4.58, "spin_orbit_coupling_included": true, "bare_ionisation_energy_eV": 8.26, "bare_electron_affinity_eV": 2.57}, "film": {"formula": "Mn5Ge3", "space_group": "P6_3/mcm", "lattice_lengths_A": [7.166, 7.166, 4.981], "face": "(0001)", "cells_in_the_ending": 1, "outer_planes_before_relaxing": "Mn₂, Mn₃Ge₃ at 1.2 Å, Mn₂ at 2.5 Å", "on_the_relaxed_bare_face": "each element's outermost atom lies at a depth of 0.0 Å for Mn and 1.1 Å for Ge", "note": "The lattice lengths are the unstrained crystal's, and the bare levels the strained film's.", "bare_work_function_eV": 3.7}, "fit": "1 cell of Mn₅Ge₃(0001) on 2 of ZrO₂(101), with [2-1-10] along [010], in 45.5 Å² and 124 atoms; the film is strained by +1.9% and +0.4% in the plane and −1.2% along its normal", "values": {"electron_barrier_eV": 1.21, "hole_barrier_eV": 4.48, "work_of_separation_J_per_m2": 1.22, "shortest_distance_across_A": 1.93, "interface_dipole_eV": -0.08}, "standard_errors": {}, "definitions": {"electron_barrier_eV": "The substrate's conduction edge less the Fermi level.", "hole_barrier_eV": "The Fermi level less the substrate's valence edge.", "work_of_separation_J_per_m2": "The energy to part the interface into two relaxed slabs, with the film still strained.", "shortest_distance_across_A": "The shortest distance between an atom of the substrate and one of the film.", "interface_dipole_eV": "How far joining raises the film's levels against the substrate's, from where a common vacuum level puts them."}, "search": ["the learned potential PET-MAD, with D3's dispersion, relaxed 32 placings of 3 pairs of endings, and has a work of separation of 2.10 J/m² for this one", "ZrO₂ ends, before relaxing and in one cell of its face, in O₂, Zr₂ at 0.9 Å, O₂ at 1.6 Å, O₂ at 3.1 Å", "Mn₅Ge₃ ends, before relaxing and in one cell of its face, in Mn₂, Mn₃Ge₃ at 1.2 Å, Mn₂ at 2.5 Å", "the potential has no spin, and was given V in place of Mn", "in the search, magnetic Mn₅Ge₃ kept its bulk's structure throughout"], "other_endings": ["in the same DFT with Mn₅Ge₃ ending in Mn₃Ge₃, Mn₂ at 1.2 Å, Mn₃Ge₃ at 2.5 Å, which ranks 0.31 J/m² behind: electron barrier 1.29 eV, hole barrier 4.40 eV, dipole +0.65 eV and work of separation 0.96 J/m², with a bare work function of 4.51 eV for Mn₅Ge₃ and Mn–O nearest across (its joined cell's furthest atom, of O, moved 0.86 Å)", "in the same DFT with Mn₅Ge₃ ending in Mn, Mn₃Ge₃ at 1.2 Å, Mn₂ at 2.5 Å (the cut goes through a plane of Mn₂, and leaves it partly filled, with Mn), which ranks 0.34 J/m² behind: electron barrier 0.74 eV, hole barrier 4.95 eV, dipole +0.81 eV and work of separation 0.86 J/m², with a bare work function of 4.12 eV for Mn₅Ge₃ and Mn–O nearest across (its joined cell's furthest atom, of O, moved 0.94 Å)"], "bonding": "shortest distance across 1.93 Å (Mn–O, the film's atom first); contacts within 1.17 times their covalent radii and 0.7 Å of both atoms' shortest: Mn–O 8.8 per nm² at 1.93–2.29 Å, Mn–Zr 2.2 per nm² at 3.65 Å", "magnetism": ["bulk Mn₅Ge₃ is ferromagnetic, with 2.8 to 3.5 µB on Mn and 15.3 µB for each formula unit, which came lowest from 7 collinear starts in VASP's r²SCAN before it was relaxed, by 80 meV for each magnetic atom; longer and non-collinear orders weren't tried, and the real crystal's may differ", "in our DFT code's spheres, which differ from VASP's, its magnetic atoms nearest the interface have 2.6 to 3.7 µB on Mn, against 4.0 µB on Mn at the bare face; inside the slab they have 3.4 to 3.5 µB on Mn", "with spins started as in the bulk, the joined cell has 81.7 µB, and its parts 85.4"], "moments_of_the_structures_atoms_bohr_magnetons": [0.0, 0.0, -0.0, -0.0, -0.0, -0.0, 0.0, 0.0, -0.0, -0.0, 0.0, 0.0, 0.0, 0.0, -0.0, -0.0, 0.0, 0.0, 0.0, 0.0, -0.0, -0.0, 0.0, 0.0, 0.0, 0.0, -0.0, -0.0, 0.0, 0.0, 0.0, -0.0, -0.0, -0.0, -0.0, 0.0, 0.0, 0.01, 0.0, -0.01, 0.02, 0.04, 0.0, 0.0, -0.0, -0.0, -0.0, -0.0, 0.0, 0.0, -0.0, -0.0, 0.0, 0.0, 0.0, 0.0, -0.0, -0.0, 0.0, 0.0, 0.0, 0.0, -0.0, -0.0, 0.0, 0.0, -0.0, 0.0, -0.0, -0.0, -0.0, 0.0, -0.0, 0.0, -0.0, -0.0, -0.0, -0.0, 0.0, 0.0, -0.01, -0.07, 0.03, 0.03, 3.8, 3.77, 3.77, -0.2, -0.2, -0.2, 3.13, 3.13, 3.48, 3.45, 3.46, -0.16, -0.16, -0.16, 2.72, 2.64, 3.47, 3.44, 3.44, -0.18, -0.18, -0.18, 2.78, 2.83, 3.52, 3.47, 3.47, -0.17, -0.17, -0.17, 3.02, 2.59, 3.7, 3.68, 3.63, -0.15, -0.16, -0.16, 2.62, 3.68], "structure": {"cell_A": [[-7.192, 0.0, 0.0], [-3.596, -6.323, 0.0], [0.0, 0.0, 46.08]], "symbols": "O O Zr Zr O O O O Zr Zr O O O O Zr Zr O O O O Zr Zr O O O O Zr Zr O O O O Zr Zr O O O O Zr Zr O O O O Zr Zr O O O O Zr Zr O O O O Zr Zr O O O O Zr Zr O O O O Zr Zr O O O O Zr Zr O O O O Zr Zr O O Mn Mn Mn Ge Ge Ge Mn Mn Mn Mn Mn Ge Ge Ge Mn Mn Mn Mn Mn Ge Ge Ge Mn Mn Mn Mn Mn Ge Ge Ge Mn Mn Mn Mn Mn Ge Ge Ge Mn Mn", "substrate_atoms": 84, "positions_from_the_learned_potential_A": [[-5.41, -0.57, 7.09], [-7.19, -4.06, 7.31], [-7.17, -1.75, 8.04], [-5.4, -5.01, 7.92], [-5.39, -2.62, 8.61], [-7.2, -6.21, 8.87], [-5.4, -4.79, 10.0], [-7.19, -2.03, 10.27], [-7.19, -6.03, 10.92], [-5.39, -2.91, 10.86], [-5.39, -0.58, 11.49], [-7.19, -4.15, 11.77], [-5.39, -2.71, 12.95], [-7.19, -6.3, 13.25], [-7.19, -4.0, 13.84], [-5.39, -0.83, 13.84], [-5.39, -4.85, 14.43], [-7.19, -2.12, 14.73], [-5.39, -0.67, 15.91], [-7.19, -4.26, 16.21], [-7.19, -1.95, 16.8], [-5.39, -5.11, 16.8], [-5.39, -2.81, 17.39], [-7.19, -0.07, 17.69], [-5.39, -4.95, 18.87], [-7.19, -2.21, 19.16], [-7.19, -6.23, 19.76], [-5.39, -3.07, 19.76], [-5.39, -0.76, 20.35], [-7.19, -4.35, 20.64], [-5.39, -2.9, 21.81], [-7.25, -0.14, 22.15], [-7.21, -4.2, 22.68], [-5.4, -0.99, 22.74], [-5.4, -4.95, 23.49], [-7.06, -2.3, 23.59], [-5.38, -0.74, 24.99], [-7.41, -4.41, 25.18], [-7.26, -2.11, 25.61], [-5.39, -5.32, 25.6], [-5.4, -3.11, 26.08], [-0.33, -0.31, 26.66], [-1.82, -0.57, 7.09], [-3.59, -4.06, 7.31], [-3.58, -1.75, 8.04], [-8.99, -5.01, 7.92], [-1.79, -2.62, 8.61], [-3.6, -6.21, 8.87], [-8.99, -4.79, 10.0], [-3.59, -2.03, 10.27], [-3.59, -6.03, 10.92], [-1.8, -2.91, 10.86], [-1.8, -0.58, 11.49], [-3.6, -4.15, 11.77], [-1.8, -2.71, 12.95], [-3.6, -6.3, 13.25], [-3.6, -4.0, 13.84], [-1.8, -0.83, 13.84], [-8.99, -4.85, 14.43], [-3.6, -2.12, 14.73], [-1.8, -0.67, 15.91], [-3.6, -4.26, 16.21], [-3.6, -1.95, 16.8], [-8.99, -5.11, 16.8], [-1.8, -2.81, 17.39], [-3.6, -0.07, 17.69], [-8.99, -4.95, 18.87], [-3.6, -2.21, 19.16], [-3.6, -6.23, 19.76], [-1.8, -3.07, 19.76], [-1.8, -0.76, 20.35], [-3.6, -4.35, 20.64], [-1.8, -2.91, 21.88], [-3.55, -0.14, 22.15], [-3.59, -4.2, 22.68], [-1.8, -1.04, 22.63], [-8.99, -5.12, 23.08], [-3.73, -2.3, 23.6], [-1.79, -0.95, 24.68], [-3.4, -4.44, 25.18], [-3.56, -2.07, 25.61], [-9.0, -5.3, 26.07], [-1.84, -2.72, 26.57], [-3.2, -0.22, 26.64], [-7.26, -5.3, 38.99], [-6.27, -0.5, 38.99], [-2.68, -3.77, 38.99], [-4.65, -5.3, 38.99], [-7.58, -2.8, 38.99], [-3.98, -1.47, 38.99], [-5.4, -3.19, 37.76], [-1.81, -1.08, 37.76], [-3.54, -5.3, 36.53], [-8.13, -3.77, 36.53], [-4.54, -0.5, 36.53], [-6.16, -5.3, 36.53], [-6.82, -1.47, 36.53], [-3.23, -2.8, 36.53], [-1.81, -1.08, 35.3], [-5.4, -3.19, 35.3], [-7.26, -5.3, 34.07], [-6.27, -0.5, 34.07], [-2.68, -3.77, 34.07], [-4.65, -5.3, 34.07], [-7.58, -2.8, 34.07], [-3.98, -1.47, 34.07], [-5.4, -3.19, 32.84], [-1.81, -1.08, 32.84], [-3.54, -5.3, 31.61], [-8.13, -3.77, 31.61], [-4.54, -0.5, 31.61], [-6.16, -5.3, 31.61], [-6.82, -1.47, 31.61], [-3.23, -2.8, 31.61], [-1.81, -1.08, 30.38], [-5.4, -3.19, 30.38], [-7.26, -5.3, 29.15], [-6.27, -0.5, 29.15], [-2.68, -3.77, 29.15], [-4.65, -5.3, 29.15], [-7.58, -2.8, 29.15], [-3.98, -1.47, 29.15], [-5.4, -3.19, 27.92], [-1.81, -1.08, 27.92]], "relaxed_positions_A": [[-5.41, -0.57, 7.09], [-7.19, -4.06, 7.31], [-7.17, -1.75, 8.04], [-5.4, -5.01, 7.92], [-5.39, -2.62, 8.61], [-7.2, -6.21, 8.87], [-5.4, -4.79, 10.0], [-7.19, -2.03, 10.27], [-7.19, -6.03, 10.92], [-5.39, -2.91, 10.86], [-5.39, -0.58, 11.49], [-7.19, -4.15, 11.77], [-5.39, -2.71, 12.95], [-7.19, -6.3, 13.25], [-7.19, -4.0, 13.84], [-5.39, -0.83, 13.84], [-5.39, -4.85, 14.43], [-7.19, -2.12, 14.73], [-5.39, -0.67, 15.91], [-7.19, -4.26, 16.21], [-7.19, -1.95, 16.8], [-5.39, -5.11, 16.8], [-5.39, -2.81, 17.39], [-7.19, -0.07, 17.69], [-5.39, -4.95, 18.87], [-7.19, -2.21, 19.16], [-7.19, -6.23, 19.76], [-5.39, -3.07, 19.76], [-5.39, -0.76, 20.35], [-7.19, -4.35, 20.64], [-5.39, -2.9, 21.8], [-7.24, -0.16, 22.12], [-7.21, -4.2, 22.71], [-5.39, -0.99, 22.77], [-5.4, -4.97, 23.45], [-7.06, -2.3, 23.59], [-5.38, -0.74, 24.95], [-7.39, -4.45, 25.12], [-7.24, -2.12, 25.61], [-5.4, -5.31, 25.6], [-5.4, -3.11, 26.14], [-0.28, -0.3, 26.6], [-1.82, -0.57, 7.09], [-3.59, -4.06, 7.31], [-3.58, -1.75, 8.04], [-8.99, -5.01, 7.92], [-1.79, -2.62, 8.61], [-3.6, -6.21, 8.87], [-8.99, -4.79, 10.0], [-3.59, -2.03, 10.27], [-3.59, -6.03, 10.92], [-1.8, -2.91, 10.86], [-1.8, -0.58, 11.49], [-3.6, -4.15, 11.77], [-1.8, -2.71, 12.95], [-3.6, -6.3, 13.25], [-3.6, -4.0, 13.84], [-1.8, -0.83, 13.84], [-8.99, -4.85, 14.43], [-3.6, -2.12, 14.73], [-1.8, -0.67, 15.91], [-3.6, -4.26, 16.21], [-3.6, -1.95, 16.8], [-8.99, -5.11, 16.8], [-1.8, -2.81, 17.39], [-3.6, -0.07, 17.69], [-8.99, -4.95, 18.87], [-3.6, -2.21, 19.16], [-3.6, -6.23, 19.76], [-1.8, -3.07, 19.76], [-1.8, -0.76, 20.35], [-3.6, -4.35, 20.64], [-1.8, -2.9, 21.86], [-3.55, -0.16, 22.12], [-3.59, -4.2, 22.71], [-1.8, -1.04, 22.65], [-8.99, -5.12, 23.05], [-3.72, -2.31, 23.6], [-1.79, -0.94, 24.67], [-3.42, -4.48, 25.12], [-3.58, -2.08, 25.62], [-9.0, -5.29, 26.09], [-1.83, -2.83, 26.45], [-3.27, -0.23, 26.58], [-7.28, -5.29, 39.18], [-6.28, -0.49, 39.18], [-2.69, -3.76, 39.18], [-4.66, -5.29, 39.18], [-7.59, -2.79, 39.18], [-4.0, -1.46, 39.18], [-5.42, -3.18, 37.95], [-1.82, -1.07, 37.95], [-3.56, -5.29, 36.72], [-8.14, -3.76, 36.72], [-4.55, -0.49, 36.72], [-6.17, -5.29, 36.72], [-6.84, -1.46, 36.72], [-3.24, -2.79, 36.72], [-1.82, -1.07, 35.49], [-5.42, -3.18, 35.49], [-7.28, -5.29, 34.26], [-6.28, -0.49, 34.26], [-2.69, -3.76, 34.26], [-4.66, -5.29, 34.26], [-7.59, -2.79, 34.26], [-4.0, -1.46, 34.26], [-5.41, -3.19, 33.03], [-1.81, -1.06, 33.0], [-3.53, -5.28, 31.8], [-8.11, -3.73, 31.8], [-4.52, -0.52, 31.8], [-6.16, -5.29, 31.76], [-6.82, -1.46, 31.77], [-3.23, -2.79, 31.76], [-1.8, -1.06, 30.46], [-5.41, -3.19, 30.56], [-7.35, -5.31, 29.35], [-6.27, -0.42, 29.36], [-2.67, -3.79, 29.34], [-4.7, -5.22, 29.21], [-7.52, -2.8, 29.2], [-4.03, -1.54, 29.22], [-5.39, -3.19, 28.07], [-1.81, -1.07, 27.91]], "largest_force_eV_per_A": 0.074}, "run_times": ["structure search with the learned potential PET-MAD and D3 (124 atoms): 306 s on 16 vCPUs (AMD EPYC).", "r²SCAN+rVV10 potentials and edges of a bulk crystal in our DFT code (6 atoms): 4 s on 16 vCPUs (AMD EPYC).", "HSE06 band edges of a bulk crystal in our DFT code (6 atoms): 6 s on 16 vCPUs (AMD EPYC).", "r²SCAN+rVV10 relaxation of a slab in our DFT code, 8 runs (40 to 124 atoms): 139 to 3,777 s each on 16 vCPUs (AMD EPYC).", "r²SCAN+rVV10 single point of a slab in our DFT code, 3 runs (124 atoms): 426 to 501 s each on 60 vCPUs (Intel Xeon).", "r²SCAN+rVV10 single point of a slab in our DFT code, 4 runs (40 to 84 atoms): 103 to 151 s each on 16 vCPUs (AMD EPYC)."]}